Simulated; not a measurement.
{"material": "P2₁3 CoSi(100) on Pm-3m Ca₃PN(100)", "family": "metals on semiconductors and insulators", "design": {"substrate": "Ca3PN", "film": "CoSi", "fit": 1}, "method": "One abrupt interface between two stoichiometric slabs in vacuum, at 0 K, with the film strained to the substrate. Indices are on the axes of each space group's standard setting. Each crystal was relaxed beforehand in r²SCAN+rVV10 in VASP. The learned potential PET-MAD ranked its faces and endings, and with D3 chose the arrangement, and but for magnetic metals and some other magnets set the film's thinning and inner displacements and each slab's far face, which DFT holds as they are. r²SCAN+rVV10 in our DFT code (PAW, 480 eV, dipole correction) relaxed up to 6 Å on each side of the interface, and the same atoms of each slab alone, for up to three pairs of endings. The values are those of the pair with the highest work of separation less the cost of its two cuts, which is the potential's less what the bare slabs gain in DFT. Band edges are those of the unstrained bulk crystals in HSE06, plus any spin–orbit shift from r²SCAN in VASP, lined up by the atoms' potentials in each slab's middle, and followed to the interface along any field there.", "check_against_measurements": {"summary": "The barriers were compared with published measurements on 249 pairs, whatever face was measured and with a pair's two barriers related by its measured gap, and were 0.45 eV off for electrons and 0.53 for holes (root mean square), with the largest misses on wide gaps. Their differences between two substrates under one metal beat predicting none, though for electrons only narrowly without the gaps of over 5 eV, but those between two metals on one substrate didn't: they were 0.44 eV off against 0.38, though 70% of those measured at 0.2 eV or more had the right sign. The works were compared with those of 62 pairs, mostly from liquid drops on ceramics or glass and then raised by 28% (the median by which the solid metals' calculated surface energies exceed their liquids' measured surface tensions), and were 0.76 J/m² too high on average, most of all on nitrides, SiC and diamond, and their differences were worse than predicting none (1.04 against 0.54 J/m²). The dipole is unchecked. Where two metals' barriers were calculated to differ by 0.65 eV or more, the measured difference was typically a third of that, so a ranking of metals is the calculation's, and may not hold in real contacts. The 25 electron barriers that were calculated at 0.6 eV or less, with 1.5 eV or more for holes, were 0.5 eV too low on average. About a fifth of the library was added after this comparison: most of its magnets, ordered alloys and semimetals, every crystal of over 24 atoms, and those with Pr, Nd or a noble gas. Eleven electron barriers with those metals, seven of them Cr's, were then 0.77 eV off, or 0.43 without Cr on BN, which was 2.2 eV too low. Three more were stopped unfinished.", "properties": {"electron barrier": {"bar": "missed, with an error in a change of substrate of 0.63 eV, against a bar of 0.40 and 1.31 for predicting no change", "least_change_taken_as_resolved": "0.65 eV"}, "hole barrier": {"bar": "missed, with an error in a change of substrate of 0.80 eV, against a bar of 0.40 and 1.71 for predicting no change", "least_change_taken_as_resolved": "0.8 eV"}}, "failed": {"a barrier's change between two metals on one substrate": "an error of 0.44 eV, against a bar of 0.40 and 0.38 for predicting no change", "work of separation": "an error in a change of 1.04 J/m², against a bar of 0.45 and 0.54 for predicting no change"}}, "known_limit": "Against measurements of liquid metals on crystals with a gap, this method's works of separation did worse than predicting no change. They are those of ideal, clean faces, and can be many times the measured ones, above all on diamond, SiC and nitrides.", "warnings": ["Nothing tests how far the two crystals would react in time, or whether this interface could be grown. Other faces, endings or oxygen contents can give very different values."], "caution": "Some of these results are doubtful; see the notes after them.", "substrate": {"formula": "Ca3PN", "space_group": "Pm-3m", "lattice_lengths_A": [4.697, 4.697, 4.697], "face": "(100)", "cells_in_the_ending": 2, "outer_planes_before_relaxing": "Ca₂N, Ca₂P₂ at 2.3 Å", "on_the_relaxed_bare_face": "each element's outermost atom lies at a depth of 0.0 Å for Ca, 0.1 Å for N and 2.2 Å for P", "hse06_gap_eV": 1.62, "r2scan_rvv10_gap_without_spin_orbit_coupling_eV": 1.11, "spin_orbit_coupling_included": false, "bare_ionisation_energy_eV": 2.87, "bare_electron_affinity_eV": 1.25}, "film": {"formula": "CoSi", "space_group": "P2_13", "lattice_lengths_A": [4.376, 4.376, 4.376], "face": "(100)", "cells_in_the_ending": 1, "outer_planes_before_relaxing": "CoSi, CoSi at 0.9 Å, CoSi at 2.2 Å", "on_the_relaxed_bare_face": "each element's outermost atom lies at a depth of 0.0 Å for Si and 0.1 Å for Co", "note": "The lattice lengths are the unstrained crystal's, and the bare levels the strained film's.", "bare_work_function_eV": 4.64}, "fit": "5 cells of CoSi(100) on 4 of Ca₃PN(100), with [012] along [001], in 88.3 Å² and 220 atoms; the film is strained by −4.0% and −4.0% in the plane and +3.8% along its normal", "values": {"electron_barrier_eV": 1.22, "hole_barrier_eV": 0.4, "work_of_separation_J_per_m2": 1.99, "shortest_distance_across_A": 1.77, "interface_dipole_eV": 2.17}, "standard_errors": {"electron_barrier_eV": 0.2, "hole_barrier_eV": 0.2, "interface_dipole_eV": 0.2}, "definitions": {"electron_barrier_eV": "The substrate's conduction edge less the Fermi level.", "hole_barrier_eV": "The Fermi level less the substrate's valence edge.", "work_of_separation_J_per_m2": "The energy to part the interface into two relaxed slabs, with the film still strained.", "shortest_distance_across_A": "The shortest distance between an atom of the substrate and one of the film.", "interface_dipole_eV": "How far joining raises the film's levels against the substrate's, from where a common vacuum level puts them.", "standard_errors": "Rough allowances for tied endings, a field in a slab, charge in r²SCAN's bands or a semimetal's gap on the k-mesh. They aren't statistical, and leave out the method's own error."}, "search": ["the learned potential PET-MAD, with D3's dispersion, relaxed 64 placings of 2 pairs of endings, and has a work of separation of 2.12 J/m² for this one", "Ca₃PN(100) is made neutral by a partly filled outer plane, and ends, before relaxing and in 2 cells of its face, in Ca₂N, Ca₂P₂ at 2.3 Å", "CoSi ends, before relaxing and in one cell of its face, in CoSi, CoSi at 0.9 Å, CoSi at 2.2 Å", "CoSi is chiral, and the search may have laid it in either hand"], "other_endings": ["in the same DFT with Ca₃PN ending in CaP, Ca₄N₂ at 2.3 Å, which ranks 0.51 J/m² behind: electron barrier 1.53 eV, hole barrier 0.09 eV, dipole +1.32 eV and work of separation 1.56 J/m², with a bare ionisation energy of 3.41 eV for Ca₃PN and Co–P nearest across (its joined cell's furthest atom, of Ca, moved 2.14 Å; less sure, for charge in r²SCAN's own bands, a rearranged joined cell and the start of a reaction or of mixing)"], "bonding": "shortest distance across 1.77 Å (Si–N, the film's atom first); contacts within 1.17 times their covalent radii and 0.7 Å of both atoms' shortest: Si–N 2.3 per nm² at 1.77–1.79 Å, Co–N 2.3 per nm² at 2.08–2.11 Å, Co–Ca 9.1 per nm² at 2.73–3.47 Å, Si–Ca 7.9 per nm² at 2.87–3.31 Å", "structure": {"cell_A": [[0.0, 9.395, 0.0], [-9.395, 0.0, 0.0], [0.0, 0.0, 50.4]], "symbols": "Ca Ca N Ca P Ca P Ca Ca N Ca Ca N Ca P Ca P Ca Ca N Ca Ca N Ca P Ca P Ca Ca N Ca Ca N Ca P Ca P Ca Ca N Ca Ca N Ca P Ca P Ca Ca N Ca Ca N Ca P Ca P Ca Ca N Ca Ca N Ca P Ca P Ca Ca N Ca Ca N Ca P Ca P Ca Ca N Ca Ca N Ca P Ca P Ca Ca N Ca Ca N Ca P Ca P Ca Ca N Co Si Si Co Co Si Si Co Co Si Si Co Co Si Si Co Co Si Si Co Co Si Si Co Co Si Si Co Co Si Si Co Co Si Si Co Co Si Si Co Co Si Si Co Co Si Si Co Co Si Si Co Co Si Si Co Co Si Si Co Co Si Si Co Co Si Si Co Co Si Si Co Co Si Si Co Co Si Si Co Co Si Si Co Co Si Si Co Co Si Si Co Co Si Si Co Co Si Si Co Co Si Si Co Co Si Si Co Co Si Si Co Co Si Si Co Co Si Si Co", "substrate_atoms": 100, "positions_from_the_learned_potential_A": [[-0.34, 2.35, 7.13], [-3.04, 9.39, 6.67], [-2.44, 2.34, 6.76], [-3.01, 2.35, 8.96], [-9.22, 0.0, 8.94], [-6.71, 2.35, 8.95], [-4.73, 9.39, 9.24], [-0.01, 2.35, 11.05], [-2.28, 9.39, 11.22], [-2.36, 2.35, 11.26], [-4.7, 2.34, 11.53], [-7.08, 9.39, 11.24], [-7.02, 2.35, 11.22], [-2.35, 2.35, 13.6], [0.0, 0.0, 13.6], [-7.05, 2.35, 13.6], [-4.7, 0.0, 13.6], [0.0, 2.35, 15.95], [-2.35, 0.0, 15.95], [-2.35, 2.35, 15.95], [-4.7, 2.35, 15.95], [-7.05, 0.0, 15.95], [-7.05, 2.35, 15.95], [-2.35, 2.35, 18.3], [0.0, 0.0, 18.3], [-7.05, 2.35, 18.3], [-4.7, 0.0, 18.3], [0.0, 2.35, 20.64], [-2.35, 0.0, 20.64], [-2.35, 2.35, 20.64], [-4.7, 2.35, 20.64], [-7.05, 0.0, 20.64], [-7.05, 2.35, 20.64], [-2.35, 2.35, 22.99], [0.0, 0.0, 22.99], [-7.05, 2.35, 22.99], [-4.7, 0.0, 22.99], [-0.01, 2.06, 25.14], [-2.67, 9.39, 25.54], [-2.33, 2.36, 25.49], [-4.68, 2.63, 25.52], [-6.73, 0.0, 25.25], [-7.06, 2.33, 25.31], [-1.79, 2.42, 27.87], [-0.04, 0.02, 27.24], [-7.34, 2.38, 27.59], [-4.87, 9.16, 27.52], [-4.88, 1.68, 29.62], [-8.19, 0.11, 29.75], [-7.16, 2.4, 30.05], [-0.34, 7.04, 7.13], [-3.04, 4.7, 6.67], [-2.44, 7.04, 6.76], [-3.01, 7.04, 8.96], [-9.22, 4.7, 8.94], [-6.71, 7.04, 8.95], [-4.73, 4.69, 9.24], [-0.01, 7.04, 11.05], [-2.28, 4.69, 11.22], [-2.36, 7.04, 11.26], [-4.7, 7.04, 11.53], [-7.08, 4.7, 11.24], [-7.02, 7.04, 11.22], [-2.35, 7.05, 13.6], [0.0, 4.7, 13.6], [-7.05, 7.05, 13.6], [-4.7, 4.7, 13.6], [0.0, 7.05, 15.95], [-2.35, 4.7, 15.95], [-2.35, 7.05, 15.95], [-4.7, 7.05, 15.95], [-7.05, 4.7, 15.95], [-7.05, 7.05, 15.95], [-2.35, 7.05, 18.3], [0.0, 4.7, 18.3], [-7.05, 7.05, 18.3], [-4.7, 4.7, 18.3], [0.0, 7.05, 20.64], [-2.35, 4.7, 20.64], [-2.35, 7.05, 20.64], [-4.7, 7.05, 20.64], [-7.05, 4.7, 20.64], [-7.05, 7.05, 20.64], [-2.35, 7.05, 22.99], [0.0, 4.7, 22.99], [-7.05, 7.05, 22.99], [-4.7, 4.7, 22.99], [-0.01, 7.33, 25.12], [-2.06, 4.69, 25.33], [-2.32, 7.03, 25.48], [-4.69, 6.75, 25.57], [-7.27, 4.71, 25.3], [-7.08, 7.06, 25.29], [-1.8, 7.0, 27.82], [-9.38, 4.7, 27.34], [-7.37, 7.2, 27.58], [-5.09, 4.61, 27.64], [-4.92, 6.78, 29.63], [-7.61, 4.71, 29.62], [-7.29, 7.23, 30.0], [-0.96, 4.22, 43.66], [-2.47, 2.56, 43.73], [-9.38, 2.37, 43.0], [-3.39, 4.42, 42.76], [-1.66, 2.89, 41.47], [-3.96, 2.69, 41.49], [-2.65, 4.79, 40.63], [-2.99, 0.87, 40.55], [-0.95, 4.24, 39.26], [-2.41, 2.56, 39.22], [-9.36, 2.35, 38.38], [-3.38, 4.39, 38.33], [-1.66, 2.89, 37.01], [-3.96, 2.7, 36.95], [-2.65, 4.78, 36.12], [-2.99, 0.87, 36.08], [-0.97, 4.24, 34.78], [-2.41, 2.55, 34.69], [-9.35, 2.35, 33.82], [-3.37, 4.39, 33.85], [-1.65, 2.94, 32.56], [-3.95, 2.75, 32.34], [-2.65, 4.85, 31.51], [-2.99, 0.92, 31.68], [-8.48, 0.46, 43.66], [-0.59, 8.2, 43.73], [-7.5, 8.01, 43.0], [-1.51, 0.67, 42.76], [-9.18, 8.53, 41.47], [-2.08, 8.33, 41.49], [-0.77, 1.03, 40.63], [-1.12, 6.51, 40.55], [-8.46, 0.48, 39.26], [-0.53, 8.2, 39.22], [-7.48, 7.99, 38.38], [-1.5, 0.63, 38.33], [-9.18, 8.53, 37.01], [-2.08, 8.33, 36.95], [-0.77, 1.02, 36.12], [-1.12, 6.5, 36.07], [-8.48, 0.47, 34.78], [-0.54, 8.17, 34.68], [-7.48, 7.95, 33.85], [-1.49, 0.62, 33.85], [-9.18, 8.53, 32.54], [-2.06, 8.37, 32.29], [-0.82, 1.07, 31.57], [-1.11, 6.51, 31.57], [-4.72, 2.34, 43.66], [-6.23, 0.68, 43.73], [-3.74, 0.49, 43.0], [-7.15, 2.55, 42.76], [-5.42, 1.01, 41.47], [-7.72, 0.81, 41.49], [-6.4, 2.91, 40.63], [-6.75, 8.39, 40.55], [-4.71, 2.36, 39.26], [-6.17, 0.68, 39.22], [-3.72, 0.47, 38.38], [-7.13, 2.51, 38.33], [-5.42, 1.01, 37.01], [-7.71, 0.82, 36.95], [-6.42, 2.91, 36.13], [-6.76, 8.37, 36.08], [-4.71, 2.37, 34.8], [-6.18, 0.68, 34.75], [-3.7, 0.48, 33.88], [-7.15, 2.51, 33.86], [-5.43, 1.07, 32.64], [-7.69, 0.79, 32.5], [-6.4, 2.93, 31.57], [-6.62, 8.35, 31.65], [-2.84, 7.98, 43.66], [-4.35, 6.32, 43.73], [-1.86, 6.13, 43.0], [-5.27, 8.18, 42.76], [-3.54, 6.65, 41.47], [-5.84, 6.45, 41.49], [-4.52, 8.54, 40.63], [-4.87, 4.63, 40.55], [-2.83, 8.0, 39.26], [-4.29, 6.32, 39.22], [-1.84, 6.11, 38.38], [-5.26, 8.14, 38.33], [-3.54, 6.65, 37.01], [-5.83, 6.45, 36.95], [-4.53, 8.54, 36.13], [-4.87, 4.62, 36.07], [-2.83, 7.99, 34.79], [-4.28, 6.3, 34.7], [-1.82, 6.09, 33.8], [-5.25, 8.15, 33.89], [-3.56, 6.69, 32.55], [-5.86, 6.44, 32.5], [-4.44, 8.67, 31.71], [-4.89, 4.63, 31.7], [-6.6, 6.1, 43.66], [-8.11, 4.44, 43.73], [-5.62, 4.25, 43.0], [-9.03, 6.3, 42.76], [-7.3, 4.77, 41.47], [-0.2, 4.57, 41.49], [-8.28, 6.67, 40.63], [-8.63, 2.75, 40.55], [-6.59, 6.12, 39.26], [-8.05, 4.44, 39.22], [-5.6, 4.23, 38.38], [-9.01, 6.27, 38.33], [-7.3, 4.77, 37.01], [-0.2, 4.58, 36.95], [-8.3, 6.66, 36.11], [-8.64, 2.74, 36.07], [-6.6, 6.1, 34.8], [-8.08, 4.43, 34.69], [-5.6, 4.21, 33.87], [-9.02, 6.24, 33.82], [-7.34, 4.79, 32.55], [-0.19, 4.59, 32.17], [-8.27, 6.77, 31.41], [-8.66, 2.64, 31.49]], "relaxed_positions_A": [[-0.34, 2.35, 7.13], [-3.04, 9.39, 6.67], [-2.44, 2.34, 6.76], [-3.01, 2.35, 8.96], [-9.22, 0.0, 8.94], [-6.71, 2.35, 8.95], [-4.73, 9.39, 9.24], [-0.01, 2.35, 11.05], [-2.28, 9.39, 11.22], [-2.36, 2.35, 11.26], [-4.7, 2.34, 11.53], [-7.08, 9.39, 11.24], [-7.02, 2.35, 11.22], [-2.35, 2.35, 13.6], [0.0, 0.0, 13.6], [-7.05, 2.35, 13.6], [-4.7, 0.0, 13.6], [0.0, 2.35, 15.95], [-2.35, 0.0, 15.95], [-2.35, 2.35, 15.95], [-4.7, 2.35, 15.95], [-7.05, 0.0, 15.95], [-7.05, 2.35, 15.95], [-2.35, 2.35, 18.3], [0.0, 0.0, 18.3], [-7.05, 2.35, 18.3], [-4.7, 0.0, 18.3], [0.0, 2.35, 20.64], [-2.35, 0.0, 20.64], [-2.35, 2.35, 20.64], [-4.7, 2.35, 20.64], [-7.05, 0.0, 20.64], [-7.05, 2.35, 20.64], [-2.35, 2.35, 22.99], [0.0, 0.0, 22.99], [-7.05, 2.35, 22.99], [-4.7, 0.0, 22.99], [-0.01, 2.04, 25.14], [-2.69, 9.4, 25.5], [-2.34, 2.37, 25.49], [-4.7, 2.67, 25.5], [-6.73, -0.0, 25.27], [-7.05, 2.34, 25.32], [-1.84, 2.45, 27.8], [-0.03, 0.02, 27.25], [-7.34, 2.36, 27.58], [-4.87, 9.11, 27.55], [-4.87, 1.6, 29.65], [-8.2, 0.08, 29.76], [-7.16, 2.38, 30.1], [-0.34, 7.04, 7.13], [-3.04, 4.7, 6.67], [-2.44, 7.04, 6.76], [-3.01, 7.04, 8.96], [-9.22, 4.7, 8.94], [-6.71, 7.04, 8.95], [-4.73, 4.69, 9.24], [-0.01, 7.04, 11.05], [-2.28, 4.69, 11.22], [-2.36, 7.04, 11.26], [-4.7, 7.04, 11.53], [-7.08, 4.7, 11.24], [-7.02, 7.04, 11.22], [-2.35, 7.05, 13.6], [0.0, 4.7, 13.6], [-7.05, 7.05, 13.6], [-4.7, 4.7, 13.6], [0.0, 7.05, 15.95], [-2.35, 4.7, 15.95], [-2.35, 7.05, 15.95], [-4.7, 7.05, 15.95], [-7.05, 4.7, 15.95], [-7.05, 7.05, 15.95], [-2.35, 7.05, 18.3], [0.0, 4.7, 18.3], [-7.05, 7.05, 18.3], [-4.7, 4.7, 18.3], [0.0, 7.05, 20.64], [-2.35, 4.7, 20.64], [-2.35, 7.05, 20.64], [-4.7, 7.05, 20.64], [-7.05, 4.7, 20.64], [-7.05, 7.05, 20.64], [-2.35, 7.05, 22.99], [0.0, 4.7, 22.99], [-7.05, 7.05, 22.99], [-4.7, 4.7, 22.99], [-0.01, 7.36, 25.12], [-2.02, 4.7, 25.29], [-2.33, 7.03, 25.47], [-4.7, 6.74, 25.57], [-7.31, 4.71, 25.3], [-7.08, 7.05, 25.3], [-1.86, 7.05, 27.76], [-9.39, 4.71, 27.36], [-7.39, 7.18, 27.58], [-5.11, 4.58, 27.74], [-4.94, 6.82, 29.61], [-7.63, 4.7, 29.63], [-7.31, 7.22, 30.04], [-0.97, 4.21, 43.75], [-2.48, 2.55, 43.82], [-9.38, 2.36, 43.09], [-3.4, 4.42, 42.85], [-1.67, 2.88, 41.56], [-3.97, 2.68, 41.58], [-2.65, 4.78, 40.72], [-3.0, 0.86, 40.64], [-0.96, 4.23, 39.35], [-2.42, 2.55, 39.31], [-9.37, 2.34, 38.47], [-3.38, 4.38, 38.42], [-1.67, 2.88, 37.1], [-3.96, 2.69, 37.05], [-2.66, 4.77, 36.2], [-3.0, 0.85, 36.15], [-0.97, 4.24, 34.83], [-2.42, 2.55, 34.76], [-9.35, 2.34, 33.89], [-3.36, 4.4, 33.87], [-1.66, 2.93, 32.6], [-3.96, 2.74, 32.4], [-2.61, 4.86, 31.61], [-2.97, 0.92, 31.72], [-8.48, 0.45, 43.75], [-0.6, 8.19, 43.82], [-7.5, 8.0, 43.09], [-1.52, 0.66, 42.85], [-9.19, 8.52, 41.56], [-2.09, 8.32, 41.58], [-0.77, 1.02, 40.72], [-1.12, 6.5, 40.64], [-8.47, 0.47, 39.35], [-0.54, 8.19, 39.31], [-7.49, 7.98, 38.47], [-1.51, 0.62, 38.42], [-9.19, 8.52, 37.1], [-2.08, 8.32, 37.05], [-0.78, 1.02, 36.2], [-1.13, 6.49, 36.13], [-8.48, 0.46, 34.84], [-0.54, 8.17, 34.75], [-7.47, 7.95, 33.92], [-1.49, 0.62, 33.9], [-9.17, 8.54, 32.58], [-2.05, 8.37, 32.33], [-0.79, 1.07, 31.64], [-1.08, 6.49, 31.66], [-4.73, 2.33, 43.75], [-6.24, 0.67, 43.82], [-3.75, 0.48, 43.09], [-7.15, 2.54, 42.85], [-5.43, 1.01, 41.56], [-7.73, 0.8, 41.58], [-6.41, 2.9, 40.72], [-6.76, 8.38, 40.64], [-4.71, 2.35, 39.35], [-6.18, 0.67, 39.31], [-3.73, 0.46, 38.47], [-7.14, 2.5, 38.42], [-5.43, 1.0, 37.1], [-7.72, 0.81, 37.05], [-6.42, 2.9, 36.21], [-6.77, 8.36, 36.15], [-4.72, 2.37, 34.84], [-6.18, 0.67, 34.81], [-3.7, 0.47, 33.93], [-7.13, 2.51, 33.89], [-5.43, 1.07, 32.67], [-7.69, 0.79, 32.56], [-6.38, 2.93, 31.6], [-6.61, 8.36, 31.68], [-2.85, 7.97, 43.75], [-4.36, 6.31, 43.82], [-1.87, 6.12, 43.09], [-5.28, 8.17, 42.85], [-3.55, 6.64, 41.56], [-5.85, 6.44, 41.58], [-4.53, 8.54, 40.72], [-4.88, 4.62, 40.64], [-2.84, 7.99, 39.35], [-4.3, 6.31, 39.31], [-1.85, 6.1, 38.47], [-5.26, 8.14, 38.42], [-3.55, 6.64, 37.1], [-5.84, 6.45, 37.05], [-4.54, 8.53, 36.21], [-4.88, 4.61, 36.15], [-2.84, 7.99, 34.84], [-4.29, 6.3, 34.77], [-1.82, 6.1, 33.87], [-5.24, 8.15, 33.92], [-3.55, 6.71, 32.59], [-5.84, 6.44, 32.53], [-4.43, 8.67, 31.74], [-4.85, 4.63, 31.71], [-6.6, 6.09, 43.75], [-8.12, 4.43, 43.82], [-5.63, 4.24, 43.09], [-9.03, 6.29, 42.85], [-7.31, 4.76, 41.56], [-0.21, 4.56, 41.58], [-8.29, 6.66, 40.72], [-8.64, 2.74, 40.64], [-6.59, 6.11, 39.35], [-8.06, 4.43, 39.31], [-5.61, 4.22, 38.47], [-9.02, 6.26, 38.42], [-7.31, 4.76, 37.1], [-0.21, 4.57, 37.05], [-8.31, 6.65, 36.2], [-8.64, 2.73, 36.14], [-6.6, 6.1, 34.84], [-8.07, 4.42, 34.76], [-5.59, 4.22, 33.91], [-9.01, 6.24, 33.88], [-7.32, 4.8, 32.58], [-0.18, 4.58, 32.3], [-8.23, 6.77, 31.49], [-8.63, 2.64, 31.56]], "largest_force_eV_per_A": 0.06}, "notes_on_the_results": {"warnings": ["Ca₃PN's bare levels, and so the dipole, are those of its partly filled plane, and may be far from a real surface's. So may the line-up, where the crystals hardly bond.", "The Fermi level has reached r²SCAN's own valence band, whose carriers hold it back, so the barriers are less sure. The edges are read just behind the relaxed atoms."]}, "run_times": ["structure search with the learned potential PET-MAD and D3 (220 atoms): 411 s on 16 vCPUs (Intel Xeon).", "r²SCAN+rVV10 potentials and edges of a bulk crystal in our DFT code (5 atoms): 4 s on 16 vCPUs (AMD EPYC).", "HSE06 band edges of a bulk crystal in our DFT code (5 atoms): 7 s on 16 vCPUs (AMD EPYC).", "r²SCAN+rVV10 relaxation of a slab in our DFT code, 5 runs (100 to 220 atoms): 109 to 911 s each on 16 vCPUs (AMD EPYC, Intel Xeon).", "r²SCAN+rVV10 single point of a slab in our DFT code, 2 runs (220 atoms): 343 to 575 s each on 60 vCPUs (Intel Xeon).", "r²SCAN+rVV10 single point of a slab in our DFT code, 3 runs (100 to 120 atoms): 134 to 168 s each on 16 vCPUs (AMD EPYC)."]}